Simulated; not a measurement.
{"formula": "GdOs2GeSi", "space_group": "I4mm", "property": "orbital make-up of the electronic states", "method": {"name": "r²SCAN, with Löwdin's projections of the states", "program": "our DFT code", "known_error": "In our tests on 61 crystals, our DFT code and VASP agreed within 0.05 eV on a centre and 1 point on a share nine times in ten, but another choice of orbitals often changes a share by 10 to 60% of itself, and typically moves a centre by 0.1 eV, or by 0.3 for an early metal's d and 0.7 for a metal's p."}, "notes": ["Our DFT code projects the states on free atoms' orbitals, made orthogonal by Löwdin's method, and our own script averages over energy, so counts and shares are approximate.", "A shell's centre is the mean energy of the middle 80% of its filled states, over all its element's atoms, and its marks are the means around their 10% and 90% points. Its count includes its share of the bonds, so a formally empty shell has one too.", "r²SCAN puts Gd's filled 4f states about 3 eV too high, and its empty ones too low.", "Energies are from the Fermi level, and states are counted down to −12 eV, or −17 for Gd 5d, Ge 4s, Ge 4p and Si 3p. A shell may have gaps between its marks, so its centre is a mean and needn't be a level. Weight in a distant band can pull a mark far out, and the centre too.", "Densities of states are of both spins, and are converged to about 5%, except beside narrow peaks and in dips. Those at the Fermi level are averaged over about 0.1 eV, so beside a steep edge they take in its tail.", "The rest of the states lies in shells that aren't named, such as most elements' outer s, or in no orbital, as between the atoms. Most metals' empty p shells aren't projected on, so their neighbours' counts and shares take in part of that weight.", "The d shell of Gd is wide enough to take in part of the neighbours' states, so its weight in the filled states and at the Fermi level can be too high.", "These states are calculated without spin–orbit coupling, which would split Gd 4f and Os 5d.", "The remaining notes are on the crystal's structure and ground state.", "r²SCAN can choose the wrong magnetic order in a metal."], "caution": "The crystal's structure or ground state is in some doubt; see the notes after the results.", "values": {"filled_shells": {"Gd 5d": {"electrons_per_atom": 2.1, "centre_eV": -2.91, "lower_mark_eV": -8.1, "upper_mark_eV": -0.4}, "Gd 4f": {"electrons_per_atom": 7.1, "centre_eV": -5.2, "lower_mark_eV": -5.3, "upper_mark_eV": -5.1}, "Os 5d": {"electrons_per_atom": 7.2, "centre_eV": -2.58, "lower_mark_eV": -5.5, "upper_mark_eV": -0.7}, "Ge 4s": {"electrons_per_atom": 1.3, "centre_eV": -9.69, "lower_mark_eV": -11.0, "upper_mark_eV": -4.9}, "Ge 4p": {"electrons_per_atom": 2.9, "centre_eV": -3.94, "lower_mark_eV": -6.7, "upper_mark_eV": -1.5}, "Si 3p": {"electrons_per_atom": 2.8, "centre_eV": -4.03, "lower_mark_eV": -6.7, "upper_mark_eV": -1.6}}, "states_at_the_fermi_level_per_eV_per_atom": 0.55, "mean_states_per_eV_per_atom_in_ranges_from_the_fermi_level": {"−1.5 to 0 eV": 0.78, "−0.3 to 0 eV": 0.61, "0 to 0.3 eV": 0.46, "0 to 1.5 eV": 0.36}, "shares_at_the_fermi_level_percent": {"Os 5d": 58, "Gd 5d": 20, "Ge 4p": 6, "Si 3p": 5, "Gd 4f": 1, "Ge 4s": 1, "the rest": 9}, "states_at_the_fermi_level_per_eV_per_atom_of_its_element": {"Gd 5d": 0.55, "Gd 4f": 0.038, "Os 5d": 0.8, "Ge 4s": 0.025, "Ge 4p": 0.16, "Si 3p": 0.13}}, "structure": {"cell": {"a": 4.201, "c": 9.831}, "sites": [["Gd", "2a", 0, 0, 0], ["Os", "4b", 0, 0.5, 0.2465], ["Ge", "2a", 0, 0, 0.377], ["Si", "2a", 0, 0, 0.6351]], "relaxed_in": "r²SCAN", "starting_structure": "a guess, made by putting other elements into another crystal's structure, and relaxing or resizing it with learned potentials"}, "ground_state": {"method": "r²SCAN", "program": "our DFT code", "energy_above_hull_meV_per_atom": 6, "magnetic_order": "ferromagnetic", "kind_of_order_is_decided_in_this_method": false}, "notes_on_the_results": {"notes": ["Within 1.5 eV of the Fermi level the density of states, per eV and atom and averaged over about 0.1 eV, is highest (1.04) at −1.25 eV. It stays above half of that from −2.68 to +0.03 eV, which reaches beyond those 1.5 eV. Within 1.5 eV of the Fermi level it is lowest (0.28) at +0.85 eV.", "The remaining notes are on the crystal's structure and ground state.", "The magnetic order is undecided, since the lowest states are too close to rank with confidence."]}, "run_times": {"this_property": ["Our DFT code, r²SCAN single point with density of states, 2 runs (5 atoms, 17×17×17 k-mesh for the density of states, spin-polarised): 46 s (9×9×9 k-mesh) and 2.2 min (14×14×14 k-mesh) on 16 vCPUs (Intel Xeon)."]}}